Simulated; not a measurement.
{"series": "The wires of PdSi (MnP type) along [100]", "what_changes": "the diameter, and with it the cross-section's shape and any surplus element", "about": "These values are gathered from the members' own records, and the series may have further members that aren't given here. A pair of members is compared in the methods that have both. The methods disagree on it if two put it in opposite orders, each by more than any stated margin, and it's otherwise too close to tell if one is within that margin. Signs are counted likewise. A percentage is null where the mean size is within the margin. Agreement between methods doesn't show that they're right.", "quantities": [{"quantity": "the ballistic conductance per area along [100], in 1/(fΩ m²)", "methods_and_checks": ["Plane-wave DFT in VASP, for perfect, free-standing cuts through the crystal, relaxed in r²SCAN in their shortest repeat, and scaled to each other method's lattice. PBEsol+SOC has spin–orbit coupling. Sizes are nominal. The ballistic conductance counts the open channels at 300 K, and isn't a resistivity. It hasn't been checked against measurements."], "members": [{"member": "0.45 nm, of Pd3Si3", "note": "An atom moved by 0.7 Å from the ideal cut, so this has partly rebuilt itself, and may no longer have the named faces or the crystal's packing. In r²SCAN, PBEsol, RPBE and PBEsol+SOC it has a gap, so only thermal carriers conduct, and their number is very unsure, as these functionals usually underestimate gaps. The work function is then counted from within that gap.", "r²SCAN": 0.0004, "PBEsol": 0.0019, "RPBE": 0.0018, "PBEsol+SOC": 0.0022}, {"member": "0.64 nm, of Pd6Si6", "note": "In r²SCAN, PBEsol and RPBE it has a gap, so only thermal carriers conduct, and their number is very unsure, as these functionals usually underestimate gaps. The work function is then counted from within that gap. In PBEsol+SOC the conductance changes by over half within 0.1 eV of the chemical potential, so a small error in the levels would move it much.", "r²SCAN": 0.246, "PBEsol": 0.284, "RPBE": 0.267, "PBEsol+SOC": 0.276}, {"member": "0.73 nm, of Pd8Si8", "note": "An atom moved by 1.6 Å from the ideal cut, so this has partly rebuilt itself, and may no longer have the named faces or the crystal's packing.", "r²SCAN": 0.622, "PBEsol": 0.674, "RPBE": 0.655, "PBEsol+SOC": 0.664}, {"member": "0.97 nm, of Pd14Si14", "note": "An atom moved by 1.7 Å from the ideal cut, so this has partly rebuilt itself, and may no longer have the named faces or the crystal's packing.", "r²SCAN": 0.321, "PBEsol": 0.326, "RPBE": 0.328, "PBEsol+SOC": 0.327}], "agreement": {"margin": 0.02, "all methods": {"on_each_member's_sign": {"agree": 3, "disagree": 0, "too_close_to_tell": 1}, "on_each_pair's_order": {"agree": 6, "disagree": 0}}, "PBEsol against r²SCAN": {"on_each_member's_sign": {"agree": 3, "disagree": 0, "too_close_to_tell": 1}, "on_each_pair's_order": {"agree": 6, "disagree": 0}, "mean_difference": 0.0241, "mean_absolute_difference_as_percent_of_the_mean_size": 8.1, "mean_absolute_difference_in_changes_between_members_as_percent_of_their_mean_size": 9.5}, "RPBE against r²SCAN": {"on_each_member's_sign": {"agree": 3, "disagree": 0, "too_close_to_tell": 1}, "on_each_pair's_order": {"agree": 6, "disagree": 0}, "mean_difference": 0.0156, "mean_absolute_difference_as_percent_of_the_mean_size": 5.2, "mean_absolute_difference_in_changes_between_members_as_percent_of_their_mean_size": 5.6}, "PBEsol+SOC against r²SCAN": {"on_each_member's_sign": {"agree": 3, "disagree": 0, "too_close_to_tell": 1}, "on_each_pair's_order": {"agree": 6, "disagree": 0}, "mean_difference": 0.02, "mean_absolute_difference_as_percent_of_the_mean_size": 6.7, "mean_absolute_difference_in_changes_between_members_as_percent_of_their_mean_size": 7.5}}}, {"quantity": "the excess energy over the bulk and any surplus element, for the nominal surface, in J/m²", "methods_and_checks": ["Plane-wave DFT in VASP, for perfect, free-standing cuts through the crystal, relaxed in r²SCAN in their shortest repeat, and scaled to each other method's lattice. PBEsol+SOC has spin–orbit coupling. Sizes are nominal. The ballistic conductance counts the open channels at 300 K, and isn't a resistivity. It hasn't been checked against measurements."], "members": [{"member": "0.45 nm, of Pd3Si3", "note": "An atom moved by 0.7 Å from the ideal cut, so this has partly rebuilt itself, and may no longer have the named faces or the crystal's packing. In r²SCAN, PBEsol, RPBE and PBEsol+SOC it has a gap, so only thermal carriers conduct, and their number is very unsure, as these functionals usually underestimate gaps. The work function is then counted from within that gap.", "r²SCAN": 1.62, "PBEsol": 1.81, "RPBE": 1.21}, {"member": "0.64 nm, of Pd6Si6", "note": "In r²SCAN, PBEsol and RPBE it has a gap, so only thermal carriers conduct, and their number is very unsure, as these functionals usually underestimate gaps. The work function is then counted from within that gap. In PBEsol+SOC the conductance changes by over half within 0.1 eV of the chemical potential, so a small error in the levels would move it much.", "r²SCAN": 1.42, "PBEsol": 1.58, "RPBE": 1.06}, {"member": "0.73 nm, of Pd8Si8", "note": "An atom moved by 1.6 Å from the ideal cut, so this has partly rebuilt itself, and may no longer have the named faces or the crystal's packing.", "r²SCAN": 1.45, "PBEsol": 1.6, "RPBE": 1.1}, {"member": "0.97 nm, of Pd14Si14", "note": "An atom moved by 1.7 Å from the ideal cut, so this has partly rebuilt itself, and may no longer have the named faces or the crystal's packing.", "r²SCAN": 1.33, "PBEsol": 1.5, "RPBE": 1.0}], "agreement": {"margin": 0.03, "all methods": {"on_each_member's_sign": {"agree": 4, "disagree": 0}, "on_each_pair's_order": {"agree": 5, "disagree": 0, "too_close_to_tell": 1}}, "PBEsol against r²SCAN": {"on_each_member's_sign": {"agree": 4, "disagree": 0}, "on_each_pair's_order": {"agree": 5, "disagree": 0, "too_close_to_tell": 1}, "mean_difference": 0.168, "mean_absolute_difference_as_percent_of_the_mean_size": 11.5, "mean_absolute_difference_in_changes_between_members_as_percent_of_their_mean_size": 14.4}, "RPBE against r²SCAN": {"on_each_member's_sign": {"agree": 4, "disagree": 0}, "on_each_pair's_order": {"agree": 5, "disagree": 0, "too_close_to_tell": 1}, "mean_difference": -0.362, "mean_absolute_difference_as_percent_of_the_mean_size": 24.9, "mean_absolute_difference_in_changes_between_members_as_percent_of_their_mean_size": 27.8}}}]}